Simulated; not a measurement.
{"subject": "Segregation of Si to the (11-23)[1-100] symmetric tilt boundary of Ru (hcp)", "series": ["Guests at the (11-23)[1-100] symmetric tilt boundary of Ru (hcp), in which the guest changes", "Si at the grain boundaries of Ru (hcp), in which the boundary changes", "Si at the (11-23)[1-100] symmetric tilt boundary of hcp metals, in which the host changes"], "method": "Plane-wave PAW r²SCAN, at a cutoff of 450 eV, with no spin–orbit coupling, zero-point energy or entropy. The periodic cell has 156 sites and one guest for every 0.83 nm² of the boundary, 9.2 Å from its images. Its size is fixed, and its second boundary, whose atoms are held, is 13.0 Å away. The learned potential PET-MAD proposed forms at the boundary from 64 starts. r²SCAN relaxed 7 of those forms, mostly the likeliest to be lowest. The perfect crystal, in a cell of 96 sites, was searched likewise. The starts had the guest both on sites and in holes, and an atom that it replaces goes to the perfect crystal. A guest beside a vacancy wasn't tried, and a large one may lie lower there. Relaxations ran to 0.015 eV/Å, looser than the program's default, on 4 k-points with a Gaussian smearing of 0.25 eV. Each energy is a single point on 25 k-points, at a smearing of 0.15 eV, with a search for lower electronic states, extrapolated to no smearing. In those the program solves a few k-points and interpolates to the rest, which isn't its default, and the search's trials take a coarser mesh. The other cells' meshes are about as dense. The other methods are such single points on r²SCAN's lowest structures, scaled to their own volume of Ru: PBEsol (360 eV, lengths × 0.9954) and RPBE (360 eV, lengths × 1.0116). Neighbours are an element's atoms up to 1.25 times as far as its nearest. A segregation energy is a form's energy less that of the guest's lowest form in the perfect crystal, so a negative one means that the boundary binds it. Whether the guest would dissolve or precipitate isn't tested.", "known_errors": "In our tests on 14 cases in metals, twice the area moved the lowest segregation energy by 0.04 eV on average (6% of the mean size, and at most 0.20 eV), and the change in the work of separation by 0.05 eV on average (5% of the mean size, and at most 0.39 eV). Harder searches on other potentials found a form over 0.05 eV lower, in the bulk or at the boundary, in none of 40 random cases, and on the faces in 1 of 40.", "lab_check": "This sort missed its lab check, of segregation energies in metals. Differences between guests' enthalpies in one metal were off by 0.43 eV, or 139% of their measured size. The median of three of our higher-energy boundaries stood for a polycrystal. Ours is the lowest site's energy at 0 K, while a measurement is made hot, and averages over many sites.", "clean_boundary": {"method": "r²SCAN", "crystal": "hcp", "disorientation_deg": 87.18, "energy_J_m2": 1.886, "excess_volume_A": 0.29, "work_of_separation_J_m2": 5.13, "roomiest_hole_radius_A": 2.09, "roomiest_hole_radius_in_the_bulk_A": 1.89, "repeat_in_coincidence_cells": 1, "found_by": "A search of 1,621 trials on interatomic potentials, ranked by the learned PET-MAD, varied the grains' slide, the boundary's number of atoms and its repeat, at the crystal's composition. r²SCAN relaxed the lowest candidates, and this is the lowest of those that ended soundly, or the simplest that ties with it."}, "in_the_perfect_crystal": [{"form": "in place of Ru", "r²SCAN": {"site_without_the_guest": {"neighbours": "12 Ru at a mean 2.67 Å", "Voronoi_volume_A3": 13.5}, "guest_to_neighbours_A": {"Ru": [2.64, 2.64, 2.64, 2.64, 2.64, 2.64, 2.71, 2.71, 2.71, 2.71, 2.71, 2.71]}, "guest_Voronoi_volume_A3": 13.5, "largest_move_of_the_host_A": 0.02, "guest_Bader_charge_e": 0.35}}], "at_the_boundary": [{"form": "in place of Ru, 0.6 Å from the plane", "such_places_per_nm2": 7.26, "r²SCAN": {"site_without_the_guest": {"neighbours": "10 Ru at a mean 2.67 Å", "Voronoi_volume_A3": 14.6}, "guest_to_neighbours_A": {"Ru": [2.45, 2.48, 2.49, 2.52, 2.53, 2.64, 2.71, 2.76, 2.83, 2.86]}, "guest_Voronoi_volume_A3": 14.1, "largest_move_of_the_host_A": 0.2, "guest_Bader_charge_e": 0.51, "segregation_energy_eV": -1.02}}, {"form": "in place of Ru, 1.2 Å from the plane", "such_places_per_nm2": 7.26, "r²SCAN": {"site_without_the_guest": {"neighbours": "10 Ru at a mean 2.65 Å", "Voronoi_volume_A3": 14.2}, "guest_to_neighbours_A": {"Ru": [2.41, 2.51, 2.53, 2.56, 2.57, 2.58, 2.62, 2.68, 2.68]}, "guest_Voronoi_volume_A3": 13.7, "largest_move_of_the_host_A": 0.15, "guest_Bader_charge_e": 0.49, "segregation_energy_eV": -1.0}}, {"form": "in place of Ru, 1.7 Å from the plane", "such_places_per_nm2": 7.26, "r²SCAN": {"site_without_the_guest": {"neighbours": "11 Ru at a mean 2.66 Å", "Voronoi_volume_A3": 13.8}, "guest_to_neighbours_A": {"Ru": [2.46, 2.55, 2.55, 2.56, 2.58, 2.61, 2.63, 2.64, 2.65, 2.8, 3.02]}, "guest_Voronoi_volume_A3": 13.4, "largest_move_of_the_host_A": 0.15, "guest_Bader_charge_e": 0.47, "segregation_energy_eV": -0.85}}, {"form": "in place of Ru, on the plane (the roomiest site)", "such_places_per_nm2": 3.63, "r²SCAN": {"site_without_the_guest": {"neighbours": "12 Ru at a mean 2.77 Å", "Voronoi_volume_A3": 15.4}, "guest_to_neighbours_A": {"Ru": [2.58, 2.58, 2.59, 2.6, 2.78, 2.79, 2.8, 2.81, 2.81, 2.82, 2.98, 3.0]}, "guest_Voronoi_volume_A3": 15.1, "largest_move_of_the_host_A": 0.14, "guest_Bader_charge_e": 0.32, "segregation_energy_eV": -0.57}}, {"form": "in place of Ru, 2.0 Å from the plane", "such_places_per_nm2": 7.26, "r²SCAN": {"site_without_the_guest": {"neighbours": "11 Ru at a mean 2.68 Å", "Voronoi_volume_A3": 14.2}, "guest_to_neighbours_A": {"Ru": [2.43, 2.5, 2.52, 2.54, 2.59, 2.62, 2.66, 2.68, 2.74, 2.75, 2.9]}, "guest_Voronoi_volume_A3": 13.2, "largest_move_of_the_host_A": 0.54, "guest_Bader_charge_e": 0.47, "segregation_energy_eV": -0.42}}, {"form": "in place of Ru, 3.6 Å from the plane (the tightest site)", "such_places_per_nm2": 7.26, "r²SCAN": {"site_without_the_guest": {"neighbours": "12 Ru at a mean 2.67 Å", "Voronoi_volume_A3": 13.4}, "guest_to_neighbours_A": {"Ru": [2.57, 2.59, 2.61, 2.61, 2.64, 2.64, 2.68, 2.68, 2.69, 2.7, 2.77, 2.81]}, "guest_Voronoi_volume_A3": 13.3, "largest_move_of_the_host_A": 0.07, "guest_Bader_charge_e": 0.37, "segregation_energy_eV": -0.21}}], "lowest_form": {"segregation_energy_eV": {"r²SCAN": -1.02, "PBEsol": -1.06, "RPBE": -0.97}, "agreement": "The methods agree on the sign. In r²SCAN, PBEsol and RPBE the boundary binds the guest. They span 0.09 eV, or 8% of the largest."}, "cohesion": {"method": "The cell is parted at the weakest cut that was found for the clean boundary (others may be as weak) by 13 Å of vacuum, with a dipole correction, and relaxed. The change in the work of separation is the guest's energy on the faces less that in its lowest form at the boundary (Rice and Wang's measure), so a positive one strengthens it and a negative one embrittles it. This is ideal brittle parting, with no plasticity, and it matters only as far as the guest gathers there. r²SCAN relaxed 3 of the potential's forms on the faces.", "lab_check": "This sort passed its lab check, of the sign of a guest's effect on cohesion in metals. Most of those measurements are loose, and the size of the change is unchecked.", "doubts": ["Some of these results are doubtful; see the notes after them."], "with_the_guest_in_its_lowest_form_on_or_just_under_either_face": {"form": "in place of Ru, 0.2 Å beneath the outermost plane of a face", "r²SCAN": {"site_without_the_guest": {"neighbours": "6 Ru at a mean 2.59 Å"}, "guest_to_neighbours_A": {"Ru": [2.43, 2.45, 2.47, 2.53, 2.57, 2.71]}, "largest_move_of_the_host_A": 0.09, "guest_Bader_charge_e": 0.26, "change_in_work_function_eV": 0.06, "segregation_energy_eV": -1.9}, "change_in_work_of_separation_eV_per_guest": {"r²SCAN": -0.88, "PBEsol": -0.85, "RPBE": -0.72}, "at_this_coverage": {"r²SCAN": {"J_m2": -0.17, "percent_of_the_clean_work": -3.3}}, "agreement": "The methods agree on the sign. In r²SCAN, PBEsol and RPBE it lowers the work of separation of the boundary. They span 0.16 eV, or 18% of the largest."}, "with_the_guest_left_where_that_cut_finds_it": "the same form", "notes_on_the_results": {"doubts": ["In r²SCAN, on the faces, the cell without the guest is magnetic, which may be an artefact."]}}, "structure": {"about": "The lowest form at the boundary, relaxed in r²SCAN, in Å, from the guest outwards. The boundary is normal to z.", "cell": [[7.025, -5.884, 0.0], [7.025, 5.884, 0.0], [0.0, 0.0, 26.038]], "atoms": "Si 0.00 0.00 0.00; Ru 2.08 0.26 1.26; Ru -1.35 1.67 -1.24; Ru -0.26 -0.74 2.36; Ru 0.16 -1.75 -1.80; Ru -2.19 -0.85 -0.92; Ru 0.97 0.73 -2.35; Ru 1.13 -2.34 0.77; Ru 1.04 2.52 -0.44; Ru -2.47 0.21 1.37; Ru 2.56 -0.88 -0.94; Ru -1.08 1.79 2.81; Ru 1.20 2.69 1.98; Ru -1.38 -0.21 -3.32; Ru -1.33 -3.36 -0.46; Ru -1.21 3.57 0.76; Ru 3.30 1.67 -1.26; Ru -1.13 -3.25 1.95; Ru 1.28 0.82 3.81; Ru 2.06 -1.64 3.27; Ru 0.17 3.17 -2.82; Ru -3.55 -2.32 0.77; Ru -3.72 0.73 -2.35; Ru -3.66 2.52 -0.45; Ru -2.17 -2.70 -2.84; Ru 0.95 -4.20 -1.28; Ru -2.61 -1.67 3.30; Ru 0.95 -1.14 -4.28; Ru 2.51 -2.70 -2.84; Ru -4.68 0.14 0.10; Ru 3.31 -0.21 -3.33; Ru 4.69 0.13 0.13; Ru -3.47 2.63 1.96; Ru 3.59 1.75 2.76; Ru -1.06 -0.13 4.81; Ru -2.16 2.27 -3.79; Ru 0.17 1.33 -4.78; Ru -0.27 -2.61 4.32; Ru 4.38 -0.77 2.40; Ru 2.52 2.27 -3.80; Ru 1.28 -4.11 2.79; Ru 0.16 5.04 -0.94; Ru -4.52 -1.74 -1.79; Ru -3.40 0.81 3.84; Ru 0.17 -3.61 -3.80; Ru -0.29 4.25 3.30; Ru 4.84 -1.74 -1.80; Ru -4.92 -0.75 2.42; Ru -3.74 -1.15 -4.28; Ru -0.27 2.36 5.29; Ru -0.07 -5.65 1.31; Ru 2.08 3.27 4.34; Ru -1.38 -2.07 -5.27; Ru 1.29 -1.07 5.77; Ru 3.61 -0.13 4.81; Ru -2.61 3.28 4.34; Ru 5.64 0.72 -2.35; Ru -2.17 0.41 -5.76; Ru 2.51 0.41 -5.76; Ru 3.30 -2.07 -5.27; Ru 0.96 3.81 -5.26; Ru 2.07 -3.53 5.29; Ru -4.51 1.33 -4.79; Ru 2.06 1.40 6.27; Ru 0.17 -0.51 -6.74; Ru -3.39 -1.07 5.78; Ru -2.62 -3.54 5.28; Ru -6.06 -0.21 -3.33; Ru -2.61 1.39 6.27; Ru 4.86 1.33 -4.78; Ru 0.96 -2.99 -6.25; Ru -1.38 2.89 -6.25; Ru 5.96 0.81 3.81; Ru -1.06 -2.01 6.76; Ru 5.64 -1.15 -4.28; Ru -0.27 0.47 7.25; Ru -5.75 -0.13 4.82; Ru 0.95 1.96 -7.24; Ru -1.05 4.82 5.78; Ru 3.30 2.89 -6.25; Ru -0.28 -4.48 6.26; Ru 1.29 3.88 6.76; Ru 3.63 -2.01 6.77; Ru 0.17 -5.48 -5.75; Ru -4.51 -0.51 -6.74; Ru -2.17 -1.45 -7.73; Ru 2.51 -1.45 -7.73; Ru 4.86 -0.51 -6.74; Ru -1.39 -3.92 -7.24; Ru -1.06 2.95 7.74; Ru -1.38 1.03 -8.19; Ru -3.73 1.96 -7.24; Ru 1.29 -2.94 7.74; Ru 2.07 -0.46 8.23; Ru 4.41 0.47 7.25; Ru -2.61 -0.47 8.23; Ru -4.95 0.47 7.25; Ru 3.30 1.03 -8.19; Ru 0.17 4.43 -7.73; Ru -3.40 -2.94 7.74; Ru 0.16 -2.36 -8.67; Ru 1.30 2.00 8.73; Ru 0.95 0.10 -9.19; Ru -0.27 -1.42 9.22; Ru 0.96 -4.85 -8.19; Ru -3.39 2.00 8.73; Ru -1.04 -3.88 8.73; Ru -2.18 3.53 -8.68; Ru 2.50 3.52 -8.68; Ru -1.06 1.06 9.68; Ru -0.27 5.42 8.23; Ru -3.73 0.10 -9.19; Ru 0.16 2.56 -9.71; Ru 4.42 -1.41 9.22; Ru -1.38 -0.86 -10.23; Ru 3.63 1.07 9.68; Ru -2.19 -3.33 -9.71; Ru -4.95 -1.42 9.22; Ru 2.50 -3.32 -9.71; Ru 2.08 -2.33 10.17; Ru -2.60 -2.33 10.17; Ru 1.30 0.12 10.68; Ru -0.26 3.55 10.17; Ru 5.64 0.10 -9.19; Ru 3.30 -0.86 -10.23; Ru -2.17 1.69 -10.59; Ru 2.52 1.69 -10.59; Ru -3.39 0.12 10.68; Ru 1.01 -1.71 -11.07; Ru -5.74 1.07 9.68; Ru 0.18 -4.19 -10.59; Ru 0.96 5.03 -10.24; Ru -0.25 -3.31 11.20; Ru 2.09 2.58 11.20; Ru -0.01 0.68 -11.70; Ru -3.67 -1.71 -11.07; Ru -2.60 2.58 11.20; Ru -1.05 -0.85 11.73; Ru -1.33 4.18 -11.07; Ru -0.27 1.69 12.08; Ru 5.98 0.12 10.68; Ru 3.63 -0.85 11.73; Ru 4.67 0.68 -11.70; Ru -4.69 0.68 -11.70; Ru -1.22 -2.72 -12.27; Ru 1.12 3.16 -12.27; Ru 1.23 -1.71 12.56; Ru 4.41 1.69 12.08; Ru 3.47 -2.72 -12.27; Ru 2.26 0.68 -12.85; Ru -5.74 -0.85 11.73; Ru -2.43 0.68 -12.85; Ru -3.45 -1.71 12.56; Ru -4.96 1.69 12.08; Ru -1.11 4.18 12.56; Ru -0.09 -5.20 -12.85"}, "run_times": ["relaxations with the learned potential PET-MAD, which propose the guest's sites, 3 runs (96 to 156 atoms): 144 to 271 s each on 16 vCPUs (AMD EPYC, Intel Xeon).", "r²SCAN relaxation, 14 runs (96 to 157 atoms): 79 to 1,550 s each on 8 vCPUs (AMD EPYC, Intel Xeon).", "r²SCAN single point, with a search for lower electronic states, in the DFT code, 2 runs (96 atoms): 659 to 755 s each on 8 vCPUs (AMD EPYC).", "PBEsol stresses of the perfect crystal, for its lattice, in the DFT code (2 atoms): 13 s on 16 vCPUs (AMD EPYC).", "PBEsol single point, with a search for lower electronic states, in the DFT code, 2 runs (96 atoms): 295 to 334 s each on 8 vCPUs (AMD EPYC).", "RPBE stresses of the perfect crystal, for its lattice, in the DFT code (2 atoms): 13 s on 16 vCPUs (AMD EPYC).", "RPBE single point, with a search for lower electronic states, in the DFT code, 2 runs (96 atoms): 255 to 441 s each on 8 vCPUs (AMD EPYC).", "r²SCAN single point, with a search for lower electronic states, in the DFT code, 7 runs (156 atoms): 1,099 to 4,546 s each on 16 vCPUs (AMD EPYC, Intel Xeon).", "PBEsol single point, with a search for lower electronic states, in the DFT code (156 atoms): 537 s on 16 vCPUs (AMD EPYC).", "PBEsol single point, with a search for lower electronic states, in the DFT code, 2 runs (156 atoms): 25 to 37 s each on one H200.", "RPBE single point, with a search for lower electronic states, in the DFT code (156 atoms): 617 s on 16 vCPUs (AMD EPYC).", "RPBE single point, with a search for lower electronic states, in the DFT code, 2 runs (156 atoms): 28 to 47 s each on one H200.", "r²SCAN relaxation (156 atoms): 44 s on one H200.", "r²SCAN relaxation, in which at least one calculation stopped for want of memory, 4 runs: 1,922 to 5,832 s each on 16 vCPUs (Intel Xeon).", "r²SCAN relaxation, 3 runs (156 to 157 atoms): 1,453 to 3,345 s each on 32 vCPUs (AMD EPYC 9755, Intel Xeon).", "r²SCAN relaxation (156 atoms): 43 s on one H100.", "r²SCAN single point, with a search for lower electronic states, in the DFT code (156 atoms): 240 s on one H200.", "r²SCAN single point, with a search for lower electronic states, in the DFT code, 2 runs (156 atoms): 213 to 219 s each on one H100.", "PBEsol single point, with a search for lower electronic states, in the DFT code (156 atoms): 49 s on one H100.", "RPBE single point, with a search for lower electronic states, in the DFT code (156 atoms): 60 s on one H100."]}